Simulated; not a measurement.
{"formula": "ZrGeF6", "space_group": "P2/c", "property": "Bader charges", "method": {"name": "r²SCAN+rVV10, with Bader's analysis of the density", "program": "our DFT code", "known_error": "In our tests on over 100 crystals, our DFT code's and VASP's mean charges of an element differed by 0.01 e in the median, and by about 0.3 e at most, in perchlorates, where our DFT code's match a calculation with all the electrons."}, "notes": ["A Bader charge is not an oxidation state: in a salt it's usually smaller, and in an alloy it also counts how the atoms share the space.", "Our own script averages the atoms' charges, and gives any maximum of the density on a bond between two like atoms of a non-metal or metalloid to those atoms.", "The remaining notes are on the crystal's structure and ground state.", "The gap of a halide in r²SCAN+rVV10 is typically 25 to 35% too narrow, by our tests."], "structure": {"cell": {"a": 6.422, "b": 5.195, "c": 7.114, "beta": 118.74}, "sites": [["Zr", "2e", 0, 0.0363, 0.25], ["Ge", "2f", 0.5, 0.5902, 0.25], ["F", "4g", 0.105, 0.1963, 0.0173], ["F", "4g", 0.2424, 0.3112, 0.4174], ["F", "4g", 0.3256, 0.15, 0.8053]], "relaxed_in": "r²SCAN+rVV10", "starting_structure": "a guess, made by putting other elements into another crystal's structure, and relaxing or resizing it with learned potentials"}, "values": {"mean_charges_e": {"Zr": 2.9, "Ge": 1.6, "F": -0.75}, "mean_basin_volumes_Å3": {"Zr": 9.3, "Ge": 15.9, "F": 13.1}}, "ground_state": {"method": "r²SCAN+rVV10", "program": "our DFT code", "energy_above_hull_meV_per_atom": 18, "magnetic_order": "none"}, "notes_on_the_results": {"notes": ["The remaining notes are on the crystal's structure and ground state.", "An estimate puts this formula's other structure higher. It rests on a stored DFT result in our DFT code's r²SCAN, shifted by a fit to the scale of our DFT code's r²SCAN+rVV10. Only the shift depends on a structure that a learned potential relaxed."]}, "run_times": {"this_property": ["Our DFT code, r²SCAN+rVV10 single point with Bader charges (16 atoms, 192 k-points): 9 s on 16 vCPUs (AMD EPYC)."]}}